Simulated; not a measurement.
{"series": "Guests on sites of Al at the intrinsic stacking fault on (1 1 1) in zinc-blende AlN", "what_changes": "the guest", "about": "These values are gathered from the members' own records, and the series may have further members that aren't given here. A pair of members is compared in the methods that have both. The methods disagree on it if two put it in opposite orders, each by more than any stated margin, and it's otherwise too close to tell if one is within that margin. Signs are counted likewise. A percentage is null where the mean size is within the margin. Agreement between methods doesn't show that they're right.", "quantities": [{"quantity": "the segregation energy on the site nearest the fault's middle, in eV", "methods_and_checks": [{"for": ["Mn on a site of Al, at a charge of −1"], "about": "Each energy is against a site far from the fault, and is negative where the fault binds the guest. The fault is polar: in r²SCAN an electron's potential energy steps by +0.499 eV across it, as the height rises towards the cation face. So a negative guest lies 0.499 eV higher anywhere above the fault, until free carriers screen the step. Its energies are shifted to count from the crystal on the other side, with the repeated cell's own field taken out. Every method takes r²SCAN's step, so they agree more than they otherwise would. r²SCAN relaxed a member in the DFT code, with plane waves and PAW, and any other functional is a single point on that structure, scaled to its own volume but for HSE06 and TASK. No segregation energy has been checked against a measurement."}, {"for": ["Fe on a site of Al, neutral"], "about": "Each energy is against a site far from the fault, and is negative where the fault binds the guest. r²SCAN relaxed a member in the DFT code, with plane waves and PAW, and any other functional is a single point on that structure, scaled to its own volume but for HSE06 and TASK. No segregation energy has been checked against a measurement."}], "members": [{"member": "Mn on a site of Al, at a charge of −1", "r2SCAN": 0.459, "HSE06": 0.42, "PBEsol": 0.509}, {"member": "Fe on a site of Al, neutral", "r2SCAN": 0.096, "HSE06": 0.076, "PBEsol": 0.123}], "agreement": {"margin": 0.01, "all methods": {"on_each_member's_sign": {"agree": 2, "disagree": 0}, "on_each_pair's_order": {"agree": 1, "disagree": 0}}, "HSE06 against r2SCAN": {"on_each_member's_sign": {"agree": 2, "disagree": 0}, "on_each_pair's_order": {"agree": 1, "disagree": 0}, "mean_difference": -0.0295, "mean_absolute_difference_as_percent_of_the_mean_size": 10.6, "mean_absolute_difference_in_changes_between_members_as_percent_of_their_mean_size": 5.2}, "PBEsol against r2SCAN": {"on_each_member's_sign": {"agree": 2, "disagree": 0}, "on_each_pair's_order": {"agree": 1, "disagree": 0}, "mean_difference": 0.0385, "mean_absolute_difference_as_percent_of_the_mean_size": 13.9, "mean_absolute_difference_in_changes_between_members_as_percent_of_their_mean_size": 6.3}}}, {"quantity": "the segregation energy on the next site, 2.2 Å from the fault's middle, in eV", "methods_and_checks": [{"for": ["Mn on a site of Al, at a charge of −1"], "about": "Each energy is against a site far from the fault, and is negative where the fault binds the guest. The fault is polar: in r²SCAN an electron's potential energy steps by +0.499 eV across it, as the height rises towards the cation face. So a negative guest lies 0.499 eV higher anywhere above the fault, until free carriers screen the step. Its energies are shifted to count from the crystal on the other side, with the repeated cell's own field taken out. Every method takes r²SCAN's step, so they agree more than they otherwise would. r²SCAN relaxed a member in the DFT code, with plane waves and PAW, and any other functional is a single point on that structure, scaled to its own volume but for HSE06 and TASK. No segregation energy has been checked against a measurement."}, {"for": ["Fe on a site of Al, neutral"], "about": "Each energy is against a site far from the fault, and is negative where the fault binds the guest. r²SCAN relaxed a member in the DFT code, with plane waves and PAW, and any other functional is a single point on that structure, scaled to its own volume but for HSE06 and TASK. No segregation energy has been checked against a measurement."}], "members": [{"member": "Mn on a site of Al, at a charge of −1", "r2SCAN": 0.14, "HSE06": 0.12, "PBEsol": 0.169}, {"member": "Fe on a site of Al, neutral", "r2SCAN": 0.034, "HSE06": 0.028, "PBEsol": 0.04}], "agreement": {"margin": 0.01, "all methods": {"on_each_member's_sign": {"agree": 2, "disagree": 0}, "on_each_pair's_order": {"agree": 1, "disagree": 0}}, "HSE06 against r2SCAN": {"on_each_member's_sign": {"agree": 2, "disagree": 0}, "on_each_pair's_order": {"agree": 1, "disagree": 0}, "mean_difference": -0.013, "mean_absolute_difference_as_percent_of_the_mean_size": 14.9, "mean_absolute_difference_in_changes_between_members_as_percent_of_their_mean_size": 13.2}, "PBEsol against r2SCAN": {"on_each_member's_sign": {"agree": 2, "disagree": 0}, "on_each_pair's_order": {"agree": 1, "disagree": 0}, "mean_difference": 0.0175, "mean_absolute_difference_as_percent_of_the_mean_size": 20.1, "mean_absolute_difference_in_changes_between_members_as_percent_of_their_mean_size": 21.7}}}]}